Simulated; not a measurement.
{"material": "R-3m Y₂C(10-14) on R-3c ScBO₃(10-14)", "family": "metals on semiconductors and insulators", "design": {"substrate": "ScBO3", "film": "Y2C", "fit": 1}, "method": "One abrupt interface between two stoichiometric slabs in vacuum, at 0 K, with the film strained to the substrate. Indices are on the axes of each space group's standard setting. Each crystal was relaxed beforehand in r²SCAN+rVV10 in VASP. The learned potential PET-MAD ranked its faces and endings, and with D3 chose the arrangement, and but for magnetic metals and some other magnets set the film's thinning and inner displacements and each slab's far face, which DFT holds as they are. r²SCAN+rVV10 in our DFT code (PAW, 480 eV, dipole correction) relaxed up to 6 Å on each side of the interface, and the same atoms of each slab alone, for up to three pairs of endings. The values are those of the pair with the highest work of separation less the cost of its two cuts, which is the potential's less what the bare slabs gain in DFT. Band edges are those of the unstrained bulk crystals in HSE06, plus any spin–orbit shift from r²SCAN in VASP, lined up by the atoms' potentials in each slab's middle, and followed to the interface along any field there.", "check_against_measurements": {"summary": "The barriers were compared with published measurements on 249 pairs, whatever face was measured and with a pair's two barriers related by its measured gap, and were 0.45 eV off for electrons and 0.53 for holes (root mean square), with the largest misses on wide gaps. Their differences between two substrates under one metal beat predicting none, though for electrons only narrowly without the gaps of over 5 eV, but those between two metals on one substrate didn't: they were 0.44 eV off against 0.38, though 70% of those measured at 0.2 eV or more had the right sign. The works were compared with those of 62 pairs, mostly from liquid drops on ceramics or glass and then raised by 28% (the median by which the solid metals' calculated surface energies exceed their liquids' measured surface tensions), and were 0.76 J/m² too high on average, most of all on nitrides, SiC and diamond, and their differences were worse than predicting none (1.04 against 0.54 J/m²). The dipole is unchecked. Where two metals' barriers were calculated to differ by 0.65 eV or more, the measured difference was typically a third of that, so a ranking of metals is the calculation's, and may not hold in real contacts. The 25 electron barriers that were calculated at 0.6 eV or less, with 1.5 eV or more for holes, were 0.5 eV too low on average. About a fifth of the library was added after this comparison: most of its magnets, ordered alloys and semimetals, every crystal of over 24 atoms, and those with Pr, Nd or a noble gas. Eleven electron barriers with those metals, seven of them Cr's, were then 0.77 eV off, or 0.43 without Cr on BN, which was 2.2 eV too low. Three more were stopped unfinished.", "properties": {"electron barrier": {"bar": "missed, with an error in a change of substrate of 0.63 eV, against a bar of 0.40 and 1.31 for predicting no change", "least_change_taken_as_resolved": "0.65 eV"}, "hole barrier": {"bar": "missed, with an error in a change of substrate of 0.80 eV, against a bar of 0.40 and 1.71 for predicting no change", "least_change_taken_as_resolved": "0.8 eV"}}, "failed": {"a barrier's change between two metals on one substrate": "an error of 0.44 eV, against a bar of 0.40 and 0.38 for predicting no change", "work of separation": "an error in a change of 1.04 J/m², against a bar of 0.45 and 0.54 for predicting no change"}}, "known_limit": "Against measurements of liquid metals on crystals with a gap, this method's works of separation did worse than predicting no change. They are those of ideal, clean faces, and can be many times the measured ones, above all on diamond, SiC and nitrides. Our DFT code often warns that a k-mesh, which is shifted off Γ, lacks the crystal's symmetry. For 107 bulk crystals with that warning, the HSE06 gaps were within 0.1 eV of VASP's. Its effect on the slabs is untested.", "warnings": ["Nothing tests how far the two crystals would react in time, or whether this interface could be grown. Other faces, endings or oxygen contents can give very different values."], "substrate": {"formula": "ScBO3", "space_group": "R-3c", "lattice_lengths_A": [4.764, 4.764, 15.254], "face": "(10-14)", "cells_in_the_ending": 1, "outer_planes_before_relaxing": "O₂, Sc₂B₂O₂ at 0.8 Å, O₂ at 1.6 Å, O₂ at 2.8 Å", "on_the_relaxed_bare_face": "each element's outermost atom lies at a depth of 0.0 Å for O, 0.7 Å for B and 0.8 Å for Sc", "hse06_gap_eV": 6.32, "r2scan_rvv10_gap_without_spin_orbit_coupling_eV": 4.82, "spin_orbit_coupling_included": false, "bare_ionisation_energy_eV": 8.4, "bare_electron_affinity_eV": 2.09}, "film": {"formula": "Y2C", "space_group": "R-3m", "lattice_lengths_A": [3.61, 3.61, 18.305], "face": "(10-14)", "cells_in_the_ending": 1, "outer_planes_before_relaxing": "Y₂C, Y₂C at 2.7 Å", "on_the_relaxed_bare_face": "each element's outermost atom lies at a depth of 0.0 Å for Y and 0.2 Å for C", "note": "The lattice lengths are the unstrained crystal's, and the bare levels the strained film's.", "bare_work_function_eV": 2.82}, "fit": "4 cells of Y₂C(10-14) on 3 of ScBO₃(10-14), with [20-2-1] along [20-2-1], in 107.1 Å² and 270 atoms; the film is strained by +1.4% and −1.0% in the plane and −0.2% along its normal", "values": {"electron_barrier_eV": 1.11, "hole_barrier_eV": 5.21, "work_of_separation_J_per_m2": 1.45, "shortest_distance_across_A": 2.23, "interface_dipole_eV": -0.37}, "standard_errors": {}, "definitions": {"electron_barrier_eV": "The substrate's conduction edge less the Fermi level.", "hole_barrier_eV": "The Fermi level less the substrate's valence edge.", "work_of_separation_J_per_m2": "The energy to part the interface into two relaxed slabs, with the film still strained.", "shortest_distance_across_A": "The shortest distance between an atom of the substrate and one of the film.", "interface_dipole_eV": "How far joining raises the film's levels against the substrate's, from where a common vacuum level puts them."}, "search": ["the learned potential PET-MAD, with D3's dispersion, relaxed 32 placings, and has a work of separation of 1.77 J/m² for this one", "ScBO₃ ends, before relaxing and in one cell of its face, in O₂, Sc₂B₂O₂ at 0.8 Å, O₂ at 1.6 Å, O₂ at 2.8 Å", "Y₂C ends, before relaxing and in one cell of its face, in Y₂C, Y₂C at 2.7 Å"], "other_endings": [], "bonding": "shortest distance across 2.23 Å (Y–O, the film's atom first); contacts within 1.17 times their covalent radii and 0.7 Å of both atoms' shortest: Y–O 10.3 per nm² at 2.23–2.75 Å, C–Sc 1.9 per nm² at 2.31–2.33 Å, Y–B 2.8 per nm² at 2.67–2.98 Å, Y–Sc 0.9 per nm² at 3.29 Å", "structure": {"cell_A": [[0.0, 7.491, 0.0], [-14.293, 0.0, 0.0], [0.0, 0.0, 44.8]], "symbols": "O O Sc Sc B B O O O O O O Sc Sc B B O O O O O O Sc Sc B B O O O O O O Sc Sc B B O O O O O O Sc Sc B B O O O O O O Sc Sc B B O O O O O O Sc Sc B B O O O O O O Sc Sc B B O O O O O O Sc Sc B B O O O O O O Sc Sc B B O O O O O O Sc Sc B B O O O O O O Sc Sc B B O O O O O O Sc Sc B B O O O O O O Sc Sc B B O O O O O O Sc Sc B B O O O O O O Sc Sc B B O O O O O O Sc Sc B B O O O O O O Sc Sc B B O O O O O O Sc Sc B B O O O O O O Sc Sc B B O O O O O O Sc Sc B B O O O O Y C Y Y C Y Y C Y Y C Y Y C Y Y C Y Y C Y Y C Y Y C Y Y C Y Y C Y Y C Y Y C Y Y C Y Y C Y Y C Y Y C Y Y C Y Y C Y Y C Y", "substrate_atoms": 210, "positions_from_the_learned_potential_A": [[-7.95, 5.29, 7.06], [-6.34, 1.55, 7.06], [-9.61, 0.56, 7.91], [-9.45, 4.3, 7.91], [-7.11, 2.4, 7.77], [-7.19, 6.15, 7.77], [-8.5, 2.39, 7.71], [-5.8, 6.14, 7.7], [-6.49, 3.33, 8.62], [-7.81, 7.08, 8.62], [-5.45, 0.82, 9.84], [-8.85, 4.57, 9.84], [-7.12, 3.57, 10.6], [-7.18, 7.32, 10.6], [-9.54, 5.46, 10.64], [-9.52, 1.71, 10.64], [-6.15, 5.46, 10.61], [-8.15, 1.71, 10.61], [-8.85, 6.33, 11.43], [-5.45, 2.58, 11.43], [-7.84, 3.86, 12.6], [-6.46, 0.11, 12.6], [-9.53, 6.61, 13.41], [-9.53, 2.86, 13.41], [-7.15, 0.99, 13.41], [-7.15, 4.74, 13.41], [-8.53, 0.99, 13.41], [-5.77, 4.74, 13.41], [-6.46, 1.87, 14.22], [-7.84, 5.61, 14.22], [-5.45, 6.89, 15.4], [-8.84, 3.14, 15.4], [-7.15, 2.15, 16.21], [-7.15, 5.89, 16.21], [-9.53, 4.02, 16.21], [-9.53, 0.27, 16.21], [-6.14, 4.02, 16.21], [-8.15, 0.27, 16.21], [-8.84, 4.9, 17.02], [-5.45, 1.15, 17.02], [-7.84, 2.43, 18.2], [-6.46, 6.17, 18.2], [-9.53, 5.18, 19.01], [-9.53, 1.43, 19.01], [-7.15, 7.05, 19.01], [-7.15, 3.3, 19.01], [-8.53, 7.05, 19.01], [-5.77, 3.3, 19.01], [-6.46, 0.44, 19.82], [-7.84, 4.18, 19.82], [-5.44, 5.52, 21.07], [-8.8, 1.72, 21.06], [-7.08, 0.68, 21.76], [-7.13, 4.43, 21.69], [-9.52, 2.57, 21.85], [-9.49, 6.37, 21.88], [-6.1, 2.56, 21.83], [-8.11, 6.33, 21.86], [-8.89, 3.52, 22.64], [-5.37, 7.26, 22.74], [-7.74, 1.07, 23.76], [-6.44, 4.54, 23.63], [-9.56, 4.04, 24.53], [-9.27, 0.1, 24.77], [-6.95, 5.49, 24.44], [-7.2, 2.05, 24.54], [-8.28, 5.69, 24.63], [-5.84, 2.06, 24.83], [-6.02, 6.11, 25.23], [-7.98, 2.89, 25.29], [-3.19, 5.29, 7.06], [-1.58, 1.55, 7.06], [-4.85, 0.56, 7.91], [-4.68, 4.3, 7.91], [-2.34, 2.4, 7.77], [-2.42, 6.15, 7.77], [-3.74, 2.39, 7.71], [-1.03, 6.14, 7.7], [-1.72, 3.33, 8.62], [-3.04, 7.08, 8.62], [-0.68, 0.82, 9.84], [-4.08, 4.57, 9.84], [-2.36, 3.57, 10.6], [-2.41, 7.32, 10.6], [-4.78, 5.46, 10.64], [-4.75, 1.71, 10.64], [-1.38, 5.46, 10.61], [-3.38, 1.71, 10.61], [-4.08, 6.33, 11.43], [-0.68, 2.58, 11.43], [-3.07, 3.86, 12.6], [-1.69, 0.11, 12.6], [-4.76, 6.61, 13.41], [-4.76, 2.86, 13.41], [-2.38, 0.99, 13.41], [-2.38, 4.74, 13.41], [-3.76, 0.99, 13.41], [-1.0, 4.74, 13.41], [-1.69, 1.87, 14.22], [-3.07, 5.61, 14.22], [-0.69, 6.89, 15.4], [-4.07, 3.14, 15.4], [-2.38, 2.15, 16.21], [-2.38, 5.89, 16.21], [-4.76, 4.02, 16.21], [-4.76, 0.27, 16.21], [-1.38, 4.02, 16.21], [-3.38, 0.27, 16.21], [-4.07, 4.9, 17.02], [-0.69, 1.15, 17.02], [-3.07, 2.43, 18.2], [-1.69, 6.17, 18.2], [-4.76, 5.18, 19.01], [-4.76, 1.43, 19.01], [-2.38, 7.05, 19.01], [-2.38, 3.3, 19.01], [-3.76, 7.05, 19.01], [-1.0, 3.3, 19.01], [-1.69, 0.44, 19.82], [-3.07, 4.18, 19.82], [-0.69, 5.46, 21.03], [-4.03, 1.71, 21.07], [-2.39, 0.67, 21.77], [-2.39, 4.42, 21.76], [-4.73, 2.58, 21.88], [-4.74, 6.36, 21.91], [-1.37, 2.53, 21.84], [-3.35, 6.3, 21.92], [-4.04, 3.44, 22.72], [-0.64, 7.21, 22.63], [-2.72, 0.85, 24.01], [-1.6, 4.72, 23.75], [-4.71, 4.01, 24.66], [-4.71, 0.2, 24.86], [-2.12, 5.48, 24.75], [-2.24, 1.96, 24.67], [-3.47, 5.69, 24.96], [-0.86, 2.14, 24.79], [-1.26, 6.04, 25.65], [-3.1, 2.8, 25.31], [-12.72, 5.29, 7.06], [-11.11, 1.55, 7.06], [-0.08, 0.56, 7.91], [-14.21, 4.3, 7.91], [-11.87, 2.4, 7.77], [-11.95, 6.15, 7.77], [-13.26, 2.39, 7.71], [-10.56, 6.14, 7.7], [-11.25, 3.33, 8.62], [-12.57, 7.08, 8.62], [-10.21, 0.82, 9.84], [-13.61, 4.57, 9.84], [-11.88, 3.57, 10.6], [-11.94, 7.32, 10.6], [-0.01, 5.46, 10.64], [-14.28, 1.71, 10.64], [-10.91, 5.46, 10.61], [-12.91, 1.71, 10.61], [-13.61, 6.33, 11.43], [-10.21, 2.58, 11.43], [-12.6, 3.86, 12.6], [-11.22, 0.11, 12.6], [-14.29, 6.61, 13.41], [-14.29, 2.86, 13.41], [-11.91, 0.99, 13.41], [-11.91, 4.74, 13.41], [-13.29, 0.99, 13.41], [-10.53, 4.74, 13.41], [-11.22, 1.87, 14.22], [-12.6, 5.61, 14.22], [-10.22, 6.89, 15.4], [-13.6, 3.14, 15.4], [-11.91, 2.15, 16.21], [-11.91, 5.89, 16.21], [-14.29, 4.02, 16.21], [-14.29, 0.27, 16.21], [-10.91, 4.02, 16.21], [-12.91, 0.27, 16.21], [-13.6, 4.9, 17.02], [-10.22, 1.15, 17.02], [-12.6, 2.43, 18.2], [-11.22, 6.17, 18.2], [-14.29, 5.18, 19.01], [-14.29, 1.43, 19.01], [-11.91, 7.05, 19.01], [-11.91, 3.3, 19.01], [-13.29, 7.05, 19.01], [-10.53, 3.3, 19.01], [-11.22, 0.44, 19.82], [-12.6, 4.18, 19.82], [-10.2, 5.51, 21.05], [-13.58, 1.64, 21.03], [-11.85, 0.66, 21.81], [-11.85, 4.43, 21.69], [-14.29, 2.53, 21.78], [-14.26, 6.31, 21.82], [-10.9, 2.53, 21.87], [-12.89, 6.29, 21.86], [-13.59, 3.47, 22.52], [-10.16, 7.22, 22.72], [-12.59, 0.97, 23.9], [-11.51, 4.57, 23.79], [-14.02, 3.95, 24.39], [-0.15, 0.14, 24.53], [-11.8, 5.59, 24.66], [-11.95, 1.84, 24.75], [-13.12, 5.84, 24.97], [-10.56, 1.88, 24.89], [-10.73, 6.13, 25.29], [-12.66, 2.77, 25.49], [-13.86, 6.65, 37.74], [-1.36, 0.73, 37.51], [-13.86, 2.45, 37.54], [-12.07, 0.89, 35.11], [-13.86, 2.6, 35.1], [-1.35, 4.31, 35.02], [-13.86, 2.66, 32.62], [-1.35, 4.37, 32.52], [-13.86, 6.08, 32.43], [-12.08, 4.43, 30.05], [-13.87, 6.12, 30.01], [-1.34, 0.35, 29.98], [-13.91, 6.32, 27.48], [-12.15, 0.46, 27.66], [-13.84, 2.11, 27.34], [-3.14, 6.65, 37.74], [-4.93, 0.73, 37.51], [-3.14, 2.45, 37.54], [-1.35, 0.89, 35.11], [-3.14, 2.6, 35.1], [-4.93, 4.31, 35.02], [-3.14, 2.66, 32.62], [-4.92, 4.37, 32.52], [-3.14, 6.08, 32.43], [-1.35, 4.44, 30.04], [-3.14, 6.16, 29.96], [-4.93, 0.33, 29.81], [-2.99, 6.31, 27.39], [-1.31, 0.59, 27.67], [-3.12, 2.17, 27.44], [-6.72, 6.65, 37.74], [-8.5, 0.73, 37.51], [-6.71, 2.45, 37.54], [-4.93, 0.89, 35.11], [-6.72, 2.6, 35.1], [-8.5, 4.31, 35.02], [-6.71, 2.66, 32.62], [-8.5, 4.37, 32.52], [-6.71, 6.08, 32.43], [-4.92, 4.43, 29.99], [-6.72, 6.16, 29.91], [-8.51, 0.34, 29.79], [-6.7, 6.26, 27.37], [-4.83, 0.44, 27.24], [-6.71, 2.13, 27.13], [-10.29, 6.65, 37.74], [-12.08, 0.73, 37.51], [-10.28, 2.45, 37.54], [-8.5, 0.89, 35.11], [-10.29, 2.6, 35.1], [-12.07, 4.31, 35.02], [-10.28, 2.66, 32.62], [-12.07, 4.37, 32.52], [-10.28, 6.08, 32.43], [-8.5, 4.42, 30.02], [-10.28, 6.13, 30.01], [-12.1, 0.35, 29.98], [-10.38, 6.21, 27.54], [-8.63, 0.37, 27.19], [-10.4, 2.05, 27.23]], "relaxed_positions_A": [[-7.95, 5.29, 7.06], [-6.34, 1.55, 7.06], [-9.61, 0.56, 7.91], [-9.45, 4.3, 7.91], [-7.11, 2.4, 7.77], [-7.19, 6.15, 7.77], [-8.5, 2.39, 7.71], [-5.8, 6.14, 7.7], [-6.49, 3.33, 8.62], [-7.81, 7.08, 8.62], [-5.45, 0.82, 9.84], [-8.85, 4.57, 9.84], [-7.12, 3.57, 10.6], [-7.18, 7.32, 10.6], [-9.54, 5.46, 10.64], [-9.52, 1.71, 10.64], [-6.15, 5.46, 10.61], [-8.15, 1.71, 10.61], [-8.85, 6.33, 11.43], [-5.45, 2.58, 11.43], [-7.84, 3.86, 12.6], [-6.46, 0.11, 12.6], [-9.53, 6.61, 13.41], [-9.53, 2.86, 13.41], [-7.15, 0.99, 13.41], [-7.15, 4.74, 13.41], [-8.53, 0.99, 13.41], [-5.77, 4.74, 13.41], [-6.46, 1.87, 14.22], [-7.84, 5.61, 14.22], [-5.45, 6.89, 15.4], [-8.84, 3.14, 15.4], [-7.15, 2.15, 16.21], [-7.15, 5.89, 16.21], [-9.53, 4.02, 16.21], [-9.53, 0.27, 16.21], [-6.14, 4.02, 16.21], [-8.15, 0.27, 16.21], [-8.84, 4.9, 17.02], [-5.45, 1.15, 17.02], [-7.84, 2.43, 18.2], [-6.46, 6.17, 18.2], [-9.53, 5.18, 19.01], [-9.53, 1.43, 19.01], [-7.15, 7.05, 19.01], [-7.15, 3.3, 19.01], [-8.53, 7.05, 19.01], [-5.77, 3.3, 19.01], [-6.46, 0.44, 19.82], [-7.84, 4.18, 19.82], [-5.44, 5.49, 21.01], [-8.81, 1.74, 21.01], [-7.1, 0.68, 21.81], [-7.14, 4.44, 21.75], [-9.51, 2.59, 21.83], [-9.5, 6.36, 21.84], [-6.11, 2.57, 21.81], [-8.12, 6.33, 21.8], [-8.86, 3.51, 22.63], [-5.41, 7.25, 22.66], [-7.76, 1.06, 23.74], [-6.37, 4.63, 23.64], [-9.53, 4.03, 24.59], [-9.26, 0.1, 24.88], [-6.97, 5.57, 24.43], [-7.19, 2.04, 24.5], [-8.33, 5.68, 24.54], [-5.83, 2.05, 24.79], [-6.17, 6.33, 25.22], [-7.95, 2.89, 25.27], [-3.19, 5.29, 7.06], [-1.58, 1.55, 7.06], [-4.85, 0.56, 7.91], [-4.68, 4.3, 7.91], [-2.34, 2.4, 7.77], [-2.42, 6.15, 7.77], [-3.74, 2.39, 7.71], [-1.03, 6.14, 7.7], [-1.72, 3.33, 8.62], [-3.04, 7.08, 8.62], [-0.68, 0.82, 9.84], [-4.08, 4.57, 9.84], [-2.36, 3.57, 10.6], [-2.41, 7.32, 10.6], [-4.78, 5.46, 10.64], [-4.75, 1.71, 10.64], [-1.38, 5.46, 10.61], [-3.38, 1.71, 10.61], [-4.08, 6.33, 11.43], [-0.68, 2.58, 11.43], [-3.07, 3.86, 12.6], [-1.69, 0.11, 12.6], [-4.76, 6.61, 13.41], [-4.76, 2.86, 13.41], [-2.38, 0.99, 13.41], [-2.38, 4.74, 13.41], [-3.76, 0.99, 13.41], [-1.0, 4.74, 13.41], [-1.69, 1.87, 14.22], [-3.07, 5.61, 14.22], [-0.69, 6.89, 15.4], [-4.07, 3.14, 15.4], [-2.38, 2.15, 16.21], [-2.38, 5.89, 16.21], [-4.76, 4.02, 16.21], [-4.76, 0.27, 16.21], [-1.38, 4.02, 16.21], [-3.38, 0.27, 16.21], [-4.07, 4.9, 17.02], [-0.69, 1.15, 17.02], [-3.07, 2.43, 18.2], [-1.69, 6.17, 18.2], [-4.76, 5.18, 19.01], [-4.76, 1.43, 19.01], [-2.38, 7.05, 19.01], [-2.38, 3.3, 19.01], [-3.76, 7.05, 19.01], [-1.0, 3.3, 19.01], [-1.69, 0.44, 19.82], [-3.07, 4.18, 19.82], [-0.68, 5.48, 21.0], [-4.05, 1.72, 21.0], [-2.41, 0.68, 21.81], [-2.37, 4.44, 21.79], [-4.74, 2.58, 21.83], [-4.76, 6.35, 21.86], [-1.37, 2.55, 21.79], [-3.37, 6.29, 21.87], [-4.03, 3.44, 22.65], [-0.65, 7.22, 22.62], [-2.9, 0.9, 23.87], [-1.67, 4.73, 23.76], [-4.68, 3.94, 24.64], [-4.73, 0.22, 24.94], [-2.18, 5.58, 24.71], [-2.31, 1.91, 24.58], [-3.54, 5.7, 24.98], [-0.93, 2.04, 24.62], [-1.33, 6.3, 25.51], [-3.12, 2.74, 25.31], [-12.72, 5.29, 7.06], [-11.11, 1.55, 7.06], [-0.08, 0.56, 7.91], [-14.21, 4.3, 7.91], [-11.87, 2.4, 7.77], [-11.95, 6.15, 7.77], [-13.26, 2.39, 7.71], [-10.56, 6.14, 7.7], [-11.25, 3.33, 8.62], [-12.57, 7.08, 8.62], [-10.21, 0.82, 9.84], [-13.61, 4.57, 9.84], [-11.88, 3.57, 10.6], [-11.94, 7.32, 10.6], [-0.01, 5.46, 10.64], [-14.28, 1.71, 10.64], [-10.91, 5.46, 10.61], [-12.91, 1.71, 10.61], [-13.61, 6.33, 11.43], [-10.21, 2.58, 11.43], [-12.6, 3.86, 12.6], [-11.22, 0.11, 12.6], [-14.29, 6.61, 13.41], [-14.29, 2.86, 13.41], [-11.91, 0.99, 13.41], [-11.91, 4.74, 13.41], [-13.29, 0.99, 13.41], [-10.53, 4.74, 13.41], [-11.22, 1.87, 14.22], [-12.6, 5.61, 14.22], [-10.22, 6.89, 15.4], [-13.6, 3.14, 15.4], [-11.91, 2.15, 16.21], [-11.91, 5.89, 16.21], [-14.29, 4.02, 16.21], [-14.29, 0.27, 16.21], [-10.91, 4.02, 16.21], [-12.91, 0.27, 16.21], [-13.6, 4.9, 17.02], [-10.22, 1.15, 17.02], [-12.6, 2.43, 18.2], [-11.22, 6.17, 18.2], [-14.29, 5.18, 19.01], [-14.29, 1.43, 19.01], [-11.91, 7.05, 19.01], [-11.91, 3.3, 19.01], [-13.29, 7.05, 19.01], [-10.53, 3.3, 19.01], [-11.22, 0.44, 19.82], [-12.6, 4.18, 19.82], [-10.21, 5.49, 21.01], [-13.58, 1.68, 21.01], [-11.83, 0.67, 21.86], [-11.87, 4.43, 21.76], [-14.29, 2.56, 21.78], [-14.27, 6.33, 21.81], [-10.89, 2.55, 21.85], [-12.89, 6.3, 21.86], [-13.61, 3.48, 22.56], [-10.17, 7.21, 22.67], [-12.5, 0.97, 23.87], [-11.43, 4.6, 23.77], [-14.15, 3.9, 24.49], [-0.03, 0.13, 24.53], [-11.79, 5.58, 24.67], [-11.93, 1.86, 24.77], [-13.14, 5.79, 24.93], [-10.56, 1.94, 24.96], [-10.76, 6.16, 25.34], [-12.75, 2.73, 25.47], [-13.88, 6.58, 37.75], [-1.37, 0.66, 37.53], [-13.87, 2.38, 37.56], [-12.09, 0.82, 35.13], [-13.88, 2.53, 35.12], [-1.37, 4.24, 35.04], [-13.87, 2.59, 32.63], [-1.36, 4.3, 32.54], [-13.87, 6.01, 32.45], [-12.1, 4.37, 30.11], [-13.87, 6.1, 30.02], [-1.37, 0.33, 30.02], [-13.92, 6.31, 27.52], [-12.15, 0.46, 27.68], [-13.81, 2.14, 27.46], [-3.16, 6.58, 37.75], [-4.94, 0.66, 37.53], [-3.15, 2.38, 37.56], [-1.37, 0.82, 35.13], [-3.16, 2.53, 35.12], [-4.94, 4.24, 35.04], [-3.15, 2.59, 32.63], [-4.94, 4.3, 32.54], [-3.15, 6.01, 32.45], [-1.35, 4.39, 30.07], [-3.17, 6.11, 29.95], [-4.93, 0.3, 29.82], [-2.98, 6.3, 27.4], [-1.31, 0.62, 27.71], [-3.09, 2.2, 27.48], [-6.73, 6.58, 37.75], [-8.52, 0.66, 37.53], [-6.72, 2.38, 37.56], [-4.94, 0.82, 35.13], [-6.73, 2.53, 35.12], [-8.51, 4.24, 35.04], [-6.72, 2.59, 32.63], [-8.51, 4.3, 32.54], [-6.72, 6.01, 32.45], [-4.93, 4.4, 30.01], [-6.73, 6.14, 29.9], [-8.51, 0.31, 29.85], [-6.73, 6.22, 27.39], [-4.82, 0.45, 27.23], [-6.76, 2.13, 27.13], [-10.3, 6.58, 37.75], [-12.09, 0.66, 37.53], [-10.3, 2.38, 37.56], [-8.51, 0.82, 35.13], [-10.3, 2.53, 35.12], [-12.09, 4.24, 35.04], [-10.3, 2.59, 32.63], [-12.08, 4.3, 32.54], [-10.3, 6.01, 32.45], [-8.51, 4.37, 30.05], [-10.26, 6.12, 30.02], [-12.1, 0.32, 30.02], [-10.43, 6.18, 27.59], [-8.65, 0.35, 27.12], [-10.4, 2.05, 27.32]], "largest_force_eV_per_A": 0.076}, "run_times": ["structure search with the learned potential PET-MAD and D3 (270 atoms): 770 s on 16 vCPUs (AMD EPYC).", "r²SCAN+rVV10 potentials and edges of a bulk crystal in our DFT code (10 atoms): 5 s on 16 vCPUs (AMD EPYC).", "HSE06 band edges of a bulk crystal in our DFT code (10 atoms): 11 s on 16 vCPUs (Intel Xeon).", "r²SCAN+rVV10 relaxation of a slab in our DFT code, 3 runs (60 to 270 atoms): 79 to 1,690 s each on 16 vCPUs (Intel Xeon).", "r²SCAN+rVV10 single point of a slab in our DFT code, 3 runs (60 to 270 atoms): 36 to 526 s each on 16 vCPUs (Intel Xeon)."]}